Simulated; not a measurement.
{"material": "F-43m BAs(111)B on P-3m1 La₂O₃(0001)", "family": "junctions of semiconductors and insulators", "design": {"substrate": "La2O3", "film": "BAs", "fit": 1}, "method": "One abrupt interface between two stoichiometric slabs in vacuum, at 0 K, with the film strained to the substrate. Indices are on the axes of each space group's standard setting. Each crystal was relaxed beforehand in r²SCAN+rVV10 in VASP. The learned potential PET-MAD ranked its faces and endings, and with D3 chose the arrangement, and but for magnetic metals and some other magnets set the film's thinning and inner displacements and each slab's far face, which DFT holds as they are. r²SCAN+rVV10 in our DFT code (PAW, 480 eV, dipole correction) relaxed up to 6 Å on each side of the interface, and the same atoms of each slab alone, for up to three pairs of endings. The values are those of the pair with the highest work of separation less the cost of its two cuts, which is the potential's less what the bare slabs gain in DFT. Band edges are those of the unstrained bulk crystals in HSE06, plus any spin–orbit shift from r²SCAN in VASP, lined up by the atoms' potentials in each slab's middle, and followed to the interface along any field there.", "check_against_measurements": {"summary": "The valence offsets were compared with published measurements on 103 pairs, whatever face was measured, and the conduction offsets on 40, many of them derived from measured gaps. They were 0.91 and 0.93 eV off (root mean square). Half of the valence offsets were within 0.38 eV, but 19 missed by over 1 eV, and the worst by 3.9 eV. Sorted afterwards, those with a face that is said to be made neutral by a partly filled plane, or with a warning of a field, did no better than predicting no change, and those with a gap of over 6 eV were about 1.2 eV off. The work and the dipole are unchecked. About a fifth of the library was added after this comparison: most of its magnets, ordered alloys and semimetals, every crystal of over 24 atoms, and those with Pr, Nd or a noble gas.", "properties": {"valence offset": {"bar": "missed, with a mean error in a change of 0.92 eV, against a bar of 0.35 and 1.76 for predicting no change", "least_change_taken_as_resolved": "0.95 eV"}, "conduction offset": {"bar": "missed, with a mean error in a change of 0.70 eV, against a bar of 0.35 and 1.42 for predicting no change", "least_change_taken_as_resolved": "0.95 eV"}}}, "known_limit": "Our DFT code often warns that a k-mesh, which is shifted off Γ, lacks the crystal's symmetry. For 107 bulk crystals with that warning, the HSE06 gaps were within 0.1 eV of VASP's. Its effect on the slabs is untested.", "warnings": ["Nothing tests how far the two crystals would react in time, or whether this interface could be grown. Other faces, endings or oxygen contents can give very different values."], "caution": "Some of these results are doubtful; see the notes after them.", "substrate": {"formula": "La2O3", "space_group": "P-3m1", "lattice_lengths_A": [3.924, 3.924, 6.077], "face": "(0001)", "cells_in_the_ending": 1, "outer_planes_before_relaxing": "O, La at 0.7 Å, O at 2.1 Å", "on_the_relaxed_bare_face": "each element's outermost atom lies at a depth of 0.0 Å for O and 0.6 Å for La", "hse06_gap_eV": 5.27, "r2scan_rvv10_gap_without_spin_orbit_coupling_eV": 4.18, "spin_orbit_coupling_included": true, "bare_ionisation_energy_eV": 6.37, "bare_electron_affinity_eV": 1.09}, "film": {"formula": "BAs", "space_group": "F-43m", "lattice_lengths_A": [4.78, 4.78, 4.78], "face": "(111)B", "cells_in_the_ending": 4, "outer_planes_before_relaxing": "B, As₄ at 2.1 Å, B₄ at 2.8 Å", "on_the_relaxed_bare_face": "each element's outermost atom lies at a depth of 0.0 Å for B and 0.5 Å for As", "note": "The lattice lengths are the unstrained crystal's, and the bare levels the strained film's.", "hse06_gap_eV": 1.75, "r2scan_rvv10_gap_without_spin_orbit_coupling_eV": 1.34, "spin_orbit_coupling_included": true, "bare_ionisation_energy_eV": 5.36, "bare_electron_affinity_eV": 3.6}, "fit": "4 cells of BAs(111)B on 3 of La₂O₃(0001), with [1-10] along [1-100], in 40.0 Å² and 109 atoms; the film is strained by +0.5% and +0.5% in the plane and +0.0% along its normal", "values": {"valence_offset_eV": 2.98, "conduction_offset_eV": -0.54, "work_of_separation_J_per_m2": 1.29, "shortest_distance_across_A": 1.34, "interface_dipole_eV": 1.97, "alignment": "straddling (type I), with the lower conduction edge in BAs and the higher valence edge in BAs"}, "standard_errors": {}, "definitions": {"valence_offset_eV": "The film's valence edge less the substrate's.", "conduction_offset_eV": "The film's conduction edge less the substrate's.", "work_of_separation_J_per_m2": "The energy to part the interface into two relaxed slabs, with the film still strained.", "shortest_distance_across_A": "The shortest distance between an atom of the substrate and one of the film.", "interface_dipole_eV": "How far joining raises the film's levels against the substrate's, from where a common vacuum level puts them."}, "search": ["the learned potential PET-MAD, with D3's dispersion, relaxed 32 placings of 2 pairs of endings, and has a work of separation of 1.54 J/m² for this one", "La₂O₃ ends, before relaxing and in one cell of its face, in O, La at 0.7 Å, O at 2.1 Å", "BAs(111)B is made neutral by a partly filled outer plane, and ends, before relaxing and in 4 cells of its face, in B, As₄ at 2.1 Å, B₄ at 2.8 Å"], "other_endings": ["in the same DFT with BAs ending in As₃, B₄ at 0.7 Å, As₄ at 2.8 Å, which ranks 0.78 J/m² behind: valence offset +1.04 eV, conduction offset −2.48 eV, dipole +0.69 eV and work of separation 0.41 J/m², with a bare ionisation energy of 6.01 eV for BAs and As–O nearest across (its joined cell's furthest atom, of B, moved 0.96 Å; less sure, for a field in a slab, next to no gap in the joined cell and states deep in a bare slab's gap)"], "bonding": "shortest distance across 1.34 Å (B–O, the film's atom first); contacts within 1.17 times their covalent radii and 0.7 Å of both atoms' shortest: B–O 2.5 per nm² at 1.34 Å, As–La 10.0 per nm² at 3.29–3.77 Å", "structure": {"cell_A": [[0.0, 6.797, 0.0], [-5.886, -3.398, 0.0], [0.0, 0.0, 51.84]], "symbols": "O La O La O O La O La O O La O La O O La O La O O La O La O O La O La O O La O La O O La O La O O La O La O B B B As As As As B B B B As As As As B B B B As As As As B B B B As As As As B B B B As As As As B B B B As As As As B B B B As As As As B B B B As As As As B", "substrate_atoms": 45, "positions_from_the_learned_potential_A": [[-3.93, 2.26, 6.58], [-1.96, 1.13, 7.21], [-3.92, 0.01, 8.75], [-3.93, 2.26, 10.24], [-1.96, 1.13, 10.91], [-3.92, 2.27, 12.68], [-1.96, 1.13, 13.34], [-3.92, 0.0, 14.83], [-3.92, 2.27, 16.32], [-1.96, 1.13, 16.98], [-3.97, 2.24, 18.79], [-1.99, 1.15, 19.46], [-3.53, -0.22, 20.98], [-4.09, 2.51, 22.43], [-2.02, 1.17, 23.26], [-0.0, 2.26, 6.58], [-3.93, 4.53, 7.21], [-5.88, -3.39, 8.75], [-0.0, 2.26, 10.24], [-3.92, 4.53, 10.91], [-0.0, 2.27, 12.68], [-3.92, -2.27, 13.34], [0.0, 0.0, 14.83], [-0.0, 2.27, 16.32], [-3.92, -2.27, 16.98], [-0.02, 2.3, 18.78], [-3.92, -2.24, 19.41], [-5.84, -2.94, 21.18], [-5.75, -1.09, 22.65], [-3.85, -2.18, 23.22], [-1.96, 5.66, 6.58], [-0.0, 4.53, 7.21], [-1.96, 3.4, 8.75], [-1.96, 5.66, 10.24], [-5.88, 1.13, 10.91], [-1.96, 5.66, 12.68], [-0.0, 4.53, 13.34], [-1.96, 3.4, 14.83], [-1.96, 5.66, 16.32], [-0.0, 4.53, 16.98], [-1.9, 5.66, 18.78], [-5.88, 1.1, 19.42], [-2.43, 3.28, 21.01], [-1.99, 5.6, 22.42], [-0.01, 4.5, 21.89], [-3.74, 4.53, 45.26], [-3.74, 1.27, 45.25], [-0.91, 2.9, 45.25], [-1.75, 1.09, 45.12], [-1.75, 4.7, 45.12], [-4.89, 2.9, 45.12], [-4.76, -0.5, 45.06], [-1.81, 4.6, 42.97], [-1.81, 1.19, 42.97], [-4.75, -0.5, 42.91], [-4.76, 2.9, 42.97], [-5.74, -2.2, 42.27], [-5.74, 1.2, 42.27], [-2.79, 2.9, 42.28], [-2.79, -0.5, 42.27], [-5.73, 1.2, 40.21], [-5.73, -2.2, 40.21], [-2.79, -0.5, 40.21], [-2.79, 2.9, 40.21], [-3.77, 4.6, 39.52], [-3.77, 1.2, 39.52], [-0.83, 2.9, 39.52], [-0.83, 6.29, 39.52], [-3.77, 1.2, 37.45], [-3.77, 4.6, 37.45], [-0.83, 6.29, 37.45], [-0.83, 2.9, 37.45], [-1.81, 4.6, 36.76], [-1.81, 1.2, 36.76], [-4.75, -0.5, 36.76], [-4.75, 2.9, 36.76], [-1.81, 1.2, 34.69], [-1.81, 4.6, 34.69], [-4.75, 2.9, 34.69], [-4.75, -0.5, 34.69], [-5.74, 1.2, 34.0], [-5.74, -2.2, 34.0], [-2.79, -0.5, 34.0], [-2.79, 2.9, 34.0], [-5.73, -2.2, 31.93], [-5.73, 1.2, 31.93], [-2.79, 2.9, 31.93], [-2.79, -0.5, 31.93], [-3.77, 1.2, 31.24], [-3.77, 4.6, 31.24], [-0.83, 6.29, 31.24], [-0.83, 2.9, 31.24], [-3.78, 4.59, 29.15], [-3.78, 1.2, 29.19], [-0.82, 2.91, 29.19], [-0.82, 6.28, 29.18], [-1.79, 1.2, 28.6], [-1.82, 4.59, 28.43], [-4.76, 2.88, 28.48], [-4.76, -0.48, 28.49], [-1.75, 4.58, 26.28], [-1.71, 1.2, 26.61], [-4.79, -0.47, 26.42], [-4.79, 2.86, 26.4], [-5.72, -2.19, 25.72], [-5.71, 1.2, 25.53], [-2.8, 2.8, 25.78], [-2.8, -0.43, 25.8], [-2.48, 1.16, 24.49]], "relaxed_positions_A": [[-3.93, 2.26, 6.58], [-1.96, 1.13, 7.21], [-3.92, 0.01, 8.75], [-3.93, 2.26, 10.24], [-1.96, 1.13, 10.91], [-3.92, 2.27, 12.68], [-1.96, 1.13, 13.34], [-3.92, 0.0, 14.83], [-3.92, 2.27, 16.32], [-1.96, 1.13, 16.98], [-3.98, 2.25, 18.8], [-1.95, 1.16, 19.46], [-3.52, -0.12, 21.02], [-3.97, 2.41, 22.36], [-1.96, 1.2, 23.35], [-0.0, 2.26, 6.58], [-3.93, 4.53, 7.21], [-5.88, -3.39, 8.75], [-0.0, 2.26, 10.24], [-3.92, 4.53, 10.91], [0.0, 2.27, 12.68], [-3.92, -2.27, 13.34], [0.0, 0.0, 14.83], [0.0, 2.27, 16.32], [-3.92, -2.27, 16.98], [0.02, 2.3, 18.77], [-3.9, -2.25, 19.43], [-5.87, -2.97, 21.11], [-5.71, -1.12, 22.59], [-3.79, -2.24, 23.08], [-1.96, 5.66, 6.58], [-0.0, 4.53, 7.21], [-1.96, 3.4, 8.75], [-1.96, 5.66, 10.24], [-5.88, 1.13, 10.91], [-1.96, 5.66, 12.68], [0.0, 4.53, 13.34], [-1.96, 3.4, 14.83], [-1.96, 5.66, 16.32], [0.0, 4.53, 16.98], [-1.9, 5.65, 18.78], [-5.89, 1.1, 19.44], [-2.27, 3.24, 20.93], [-1.94, 5.64, 22.45], [0.02, 4.52, 21.96], [-3.81, 4.51, 45.29], [-3.81, 1.25, 45.29], [-0.99, 2.88, 45.29], [-1.82, 1.07, 45.15], [-1.82, 4.69, 45.15], [-4.96, 2.88, 45.15], [-4.83, -0.52, 45.09], [-1.88, 4.58, 43.0], [-1.88, 1.17, 43.0], [-4.83, -0.52, 42.95], [-4.83, 2.88, 43.0], [-5.81, -2.22, 42.3], [-5.81, 1.18, 42.3], [-2.86, 2.88, 42.31], [-2.86, -0.52, 42.3], [-5.81, 1.18, 40.24], [-5.81, -2.22, 40.24], [-2.86, -0.52, 40.24], [-2.86, 2.88, 40.24], [-3.84, 4.58, 39.56], [-3.84, 1.18, 39.56], [-0.9, 2.88, 39.56], [-0.9, 6.28, 39.56], [-3.84, 1.18, 37.48], [-3.84, 4.58, 37.48], [-0.9, 6.28, 37.48], [-0.9, 2.88, 37.48], [-1.88, 4.58, 36.8], [-1.88, 1.18, 36.8], [-4.83, -0.52, 36.8], [-4.83, 2.88, 36.8], [-1.88, 1.18, 34.72], [-1.88, 4.58, 34.72], [-4.83, 2.88, 34.72], [-4.83, -0.52, 34.72], [-5.81, 1.18, 34.04], [-5.81, -2.22, 34.04], [-2.86, -0.52, 34.04], [-2.86, 2.88, 34.04], [-5.81, -2.22, 31.96], [-5.81, 1.18, 31.96], [-2.86, 2.88, 31.96], [-2.86, -0.52, 31.96], [-3.84, 1.18, 31.28], [-3.84, 4.58, 31.28], [-0.9, 6.28, 31.28], [-0.9, 2.88, 31.28], [-3.85, 4.58, 29.19], [-3.84, 1.18, 29.22], [-0.9, 2.89, 29.21], [-0.9, 6.26, 29.21], [-1.87, 1.18, 28.59], [-1.89, 4.57, 28.47], [-4.84, 2.87, 28.52], [-4.83, -0.51, 28.52], [-1.82, 4.57, 26.33], [-1.79, 1.18, 26.57], [-4.87, -0.48, 26.47], [-4.88, 2.84, 26.46], [-5.76, -2.21, 25.69], [-5.78, 1.18, 25.58], [-2.91, 2.82, 25.81], [-2.9, -0.47, 25.81], [-2.43, 1.17, 24.6]], "largest_force_eV_per_A": 0.039}, "notes_on_the_results": {"warnings": ["Alone, the slab of BAs has states deep in its gap, as a face that isn't fully reconstructed does. Its bare levels, the dipole and the work may therefore be far from a real surface's, and so may the line-up where the crystals hardly bond.", "The joined cell has rearranged, moving an atom of B in BAs by 2.0 Å, and another search could end elsewhere.", "Alone, the slab of BAs has rearranged, moving an atom of B by 2.4 Å. Its bare levels are that slab's, and the work is measured against it."]}, "run_times": ["structure search with the learned potential PET-MAD and D3 (109 atoms): 335 s on 16 vCPUs (AMD EPYC).", "r²SCAN+rVV10 potentials and edges of a bulk crystal in our DFT code, 2 runs (2 to 5 atoms): 4 to 6 s each on 16 vCPUs (AMD EPYC).", "HSE06 band edges of a bulk crystal in our DFT code, 2 runs (2 to 5 atoms): 7 to 8 s each on 16 vCPUs (AMD EPYC, Intel Xeon).", "r²SCAN+rVV10 relaxation of a slab in our DFT code, 5 runs (45 to 109 atoms): 53 to 1,077 s each on 16 vCPUs (AMD EPYC).", "r²SCAN+rVV10 single point of a slab in our DFT code, 5 runs (45 to 109 atoms): 18 to 201 s each on 16 vCPUs (AMD EPYC)."]}